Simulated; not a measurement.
{"formula": "Cu3NiTi8S16", "space_group": "R3m", "property": "orbital make-up of the electronic states", "method": {"name": "r²SCAN, with Löwdin's projections of the states", "program": "our DFT code", "known_error": "In our tests on 61 crystals, our DFT code and VASP agreed within 0.05 eV on a centre and 1 point on a share nine times in ten, but another choice of orbitals often changes a share by 10 to 60% of itself, and typically moves a centre by 0.1 eV, or by 0.3 for an early metal's d and 0.7 for a metal's p."}, "notes": ["Our DFT code projects the states on free atoms' orbitals, made orthogonal by Löwdin's method, and our own script averages over energy, so counts and shares are approximate.", "A shell's centre is the mean energy of the middle 80% of its filled states, over all its element's atoms, and its marks are the means around their 10% and 90% points. Its count includes its share of the bonds, so a formally empty shell has one too.", "Energies are from the Fermi level, and states are counted down to −12 eV, or −17 for Ti 3d and S 3p. A shell may have gaps between its marks, so its centre is a mean and needn't be a level. Weight in a distant band can pull a mark far out, and the centre too.", "Densities of states are of both spins, and are converged to about 5%, except beside narrow peaks and in dips. Those at the Fermi level are averaged over about 0.1 eV, so beside a steep edge they take in its tail.", "The rest of the states lies in shells that aren't named, such as most elements' outer s, or in no orbital, as between the atoms. Most metals' empty p shells aren't projected on, so their neighbours' counts and shares take in part of that weight.", "The remaining notes are on the crystal's structure and ground state.", "Without a U, r²SCAN can turn an insulating sulfide or selenide with moments into a metal, as r²SCAN did GaV₄S₈ in our tests, though most such metals had no gap in HSE06 either."], "caution": "The crystal's structure or ground state is in some doubt; see the notes after the results.", "values": {"filled_shells": {"Cu 3d": {"electrons_per_atom": 9.6, "centre_eV": -2.67, "lower_mark_eV": -4.6, "upper_mark_eV": -1.5}, "Ni 3d": {"electrons_per_atom": 8.8, "centre_eV": -1.53, "lower_mark_eV": -4.4, "upper_mark_eV": -0.5}, "Ti 3d": {"electrons_per_atom": 2.7, "centre_eV": -3.33, "lower_mark_eV": null, "upper_mark_eV": -0.4}, "S 3p": {"electrons_per_atom": 4.7, "centre_eV": -4.14, "lower_mark_eV": -5.9, "upper_mark_eV": -1.9}}, "states_at_the_fermi_level_per_eV_per_atom": 0.49, "mean_states_per_eV_per_atom_in_ranges_from_the_fermi_level": {"−1.5 to 0 eV": 0.46, "−0.3 to 0 eV": 0.34, "0 to 0.3 eV": 0.54, "0 to 1.5 eV": 0.91}, "shares_at_the_fermi_level_percent": {"Ti 3d": 75, "S 3p": 12, "Ni 3d": 5, "Cu 3d": 2, "the rest": 6}, "states_at_the_fermi_level_per_eV_per_atom_of_its_element": {"Cu 3d": 0.088, "Ni 3d": 0.64, "Ti 3d": 1.3, "S 3p": 0.11}}, "structure": {"cell": {"a": 7.038, "c": 34.482}, "sites": [["Cu", "3a", 0, 0, 0], ["Cu", "3a", 0, 0, 0.1245], ["Cu", "3a", 0, 0, 0.4992], ["Ni", "3a", 0, 0, 0.6246], ["Ti", "3a", 0, 0, 0.3094], ["Ti", "3a", 0, 0, 0.814], ["Ti", "9b", 0.1682, 0.8318, 0.3949], ["Ti", "9b", 0.1688, 0.8312, 0.8965], ["S", "3a", 0, 0, 0.1896], ["S", "3a", 0, 0, 0.4343], ["S", "3a", 0, 0, 0.6878], ["S", "3a", 0, 0, 0.9349], ["S", "9b", 0.1598, 0.8402, 0.7696], ["S", "9b", 0.1646, 0.8354, 0.2701], ["S", "9b", 0.1726, 0.8274, 0.5217], ["S", "9b", 0.1739, 0.8261, 0.0209]], "relaxed_in": "r²SCAN", "starting_structure": "a guess, made by putting other elements into another crystal's structure, and relaxing or resizing it with learned potentials"}, "ground_state": {"method": "r²SCAN", "program": "our DFT code", "energy_above_hull_meV_per_atom": 0, "magnetic_order": "ferrimagnetic", "kind_of_order_is_decided_in_this_method": false}, "notes_on_the_results": {"notes": ["Part of Ti 3d lies far down, among the s bands, which pull its lower mark down to −8.2 eV, so that isn't given as a value.", "Within 1.5 eV of the Fermi level the density of states, per eV and atom and averaged over about 0.1 eV, is highest (1.41) at +1.25 eV. Within 1.5 eV of the Fermi level it is lowest (0.18) at −0.30 eV.", "The remaining notes are on the crystal's structure and ground state.", "The magnetic order is undecided, since the lowest states are too close to rank with confidence. DFT often gives a metal weak moments that the real one lacks, so this one's may not be real."]}, "run_times": {"this_property": ["Our DFT code, r²SCAN single point with density of states (28 atoms, 6×6×6 k-mesh, 11×11×11 k-mesh for the density of states, spin-polarised): 7.5 min on 16 vCPUs (AMD EPYC)."]}}